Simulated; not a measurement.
{"series": "Adsorption of the fluorocarbons on hydroxylated bixbyite In₂O₃(111), with 3.4 bridging OH per nm²", "what_changes": "the carbon frame", "about": "These values are gathered from the members' own records, and the series may have further members that aren't given here. A pair of members is compared in the methods that have both. The methods disagree on it if two put it in opposite orders, each by more than any stated margin, and it's otherwise too close to tell if one is within that margin. Signs are counted likewise. A percentage is null where the mean size is within the margin. Agreement between methods doesn't show that they're right.", "quantities": [{"quantity": "adsorption energy, in eV", "methods_and_checks": ["Plane-wave PAW DFT, with one adsorbate in a periodic slab's cell. A learned potential proposed the poses, r²SCAN+rVV10 relaxed the best, and the other functionals took its lowest structure, which they relaxed again on metals and left as it was elsewhere, so another form may be lower in them. Each value is for the lowest structure found in which the adsorbate stays whole, counted from the clean slab and the free adsorbate, and is negative for binding. A member that reacted in every start, or in effect in its lowest structure, is missing. Reactions weren't searched for and no barrier was calculated, so a member with no remark on a lower product may be only metastable too. Members can also differ in their cell, as each one's coverage shows, and unlike surfaces in their slab's thickness and in how fully they're ended."], "members": [{"member": "CF4", "note": "0.6 per nm²; no bond to the surface; its class is unchecked against measurements", "r²SCAN+rVV10": -0.35, "rev-vdW-DF2": -0.19, "RPBE-D3": -0.12, "HSE06-D3": -0.23, "ωB97M-V": -0.33}, {"member": "C4F6", "note": "0.6 per nm²; C bonded to the surface's O at 1.33 Å, hydrogen-bonded, with 2 In–O bonds of the slab opened; on a denser k-mesh than usual; this state may have a partly filled band, so its energy may depend more than usual on the coverage; its class is unchecked against measurements; its own record has a doubt", "r²SCAN+rVV10": -2.33, "rev-vdW-DF2": -2.23, "RPBE-D3": -1.41}, {"member": "C4F8", "note": "0.6 per nm²; no bond to the surface; its class is unchecked against measurements", "r²SCAN+rVV10": -0.55, "rev-vdW-DF2": -0.36, "RPBE-D3": -0.31, "HSE06-D3": -0.42, "ωB97M-V": -0.54}], "agreement": {"margin": 0.05, "all methods": {"on_each_member's_sign": {"agree": 3, "disagree": 0}, "on_each_pair's_order": {"agree": 3, "disagree": 0}}, "rev-vdW-DF2 against r²SCAN+rVV10": {"on_each_member's_sign": {"agree": 3, "disagree": 0}, "on_each_pair's_order": {"agree": 3, "disagree": 0}, "mean_difference": 0.15, "mean_absolute_difference_as_percent_of_the_mean_size": 13.9, "mean_absolute_difference_in_changes_between_members_as_percent_of_their_mean_size": 4.5}, "RPBE-D3 against r²SCAN+rVV10": {"on_each_member's_sign": {"agree": 3, "disagree": 0}, "on_each_pair's_order": {"agree": 3, "disagree": 0}, "mean_difference": 0.463, "mean_absolute_difference_as_percent_of_the_mean_size": 43.0, "mean_absolute_difference_in_changes_between_members_as_percent_of_their_mean_size": 34.8}, "HSE06-D3 against r²SCAN+rVV10": {"on_each_member's_sign": {"agree": 2, "disagree": 0}, "on_each_pair's_order": {"agree": 1, "disagree": 0}, "mean_difference": 0.125, "mean_absolute_difference_as_percent_of_the_mean_size": 27.8, "mean_absolute_difference_in_changes_between_members_as_percent_of_their_mean_size": 5.0}, "ωB97M-V against r²SCAN+rVV10": {"on_each_member's_sign": {"agree": 2, "disagree": 0}, "on_each_pair's_order": {"agree": 1, "disagree": 0}, "mean_difference": 0.015, "mean_absolute_difference_as_percent_of_the_mean_size": 3.3, "mean_absolute_difference_in_changes_between_members_as_percent_of_their_mean_size": 5.0}}}]}